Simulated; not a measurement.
{"formula": "SnNb3O6", "space_group": "P6_3/mcm", "property": "plasma frequency and Fermi velocity", "method": {"name": "r²SCAN", "program": "The DFT code and BoltzTraP2 26.3.1", "known_error": "In our tests on 28 metals, its plasma frequencies missed the measured ones by 13% in the median and were mostly too high, most of all in the magnets Fe and FeSn, at 1.7 and 2.6 times the measured."}, "notes": ["BoltzTraP2 interpolated the bands from 185 irreducible k-points. The sums over the Fermi surface are at 300 K, without spin–orbit coupling. The plasma frequency is Drude's, unscreened. All electrons are taken to have one mean free path λ, which isn't calculated. Correlations that make electrons heavier are left out."], "structure": {"cell": {"a": 5.088, "c": 12.616}, "sites": [["Sn", "2b", 0, 0, 0], ["Nb", "2a", 0, 0, 0.25], ["Nb", "4c", "1/3", "2/3", 0.25], ["O", "12k", 0.3296, 0, 0.1511]], "relaxed_in": "r²SCAN", "starting_structure": "a guess, made by putting other elements into a known structure and scaling its cell"}, "values": {"plasma_frequency_eV": 2.07, "rms_fermi_velocity_1e5_m_per_s": 3.08, "resistivity_times_mean_free_path_1e-16_ohm_m2": 39.6, "lowest_plasma_frequency_eV": 0.22, "highest_plasma_frequency_eV": 2.53, "resistivity_times_mean_free_path_along_best_axis_1e-16_ohm_m2": 26.5, "resistivity_times_mean_free_path_along_worst_axis_1e-16_ohm_m2": null}, "ground_state": {"method": "r²SCAN", "program": "dft", "energy_above_hull_meV_per_atom": 202, "magnetic_order": "none"}, "notes_on_the_results": {"notes": ["The plasma frequency is 2.53 eV in the ab plane and 0.22 along c, with a root mean square of 2.07.", "The resistivity times λ is 26.5 × 10⁻¹⁶ Ω m² in the ab plane and 2000 along c, with a harmonic mean of 39.6. A product of over 999 isn't given as a value, since it is only rough, and the k-mesh's noise can make it far too low."]}, "run_times": {"this_property": ["r²SCAN single point with band energies, 5 runs (20 atoms, 256 k-points): from 9 s (bands at 36 k-points) to 32 s (bands at 320 k-points) on 16 vCPUs (AMD EPYC), summing to 90 s.", "BoltzTraP2, band interpolation and Boltzmann transport, 3 runs (20 atoms, 6 bands): from 3 s (36 irreducible k-points) to 4 s (185 irreducible k-points) on 4 vCPUs (AMD EPYC), summing to 10 s.", "Together these used 25 vCPU-minutes."]}}